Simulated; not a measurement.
{"material": "P4₂/mnm CoGa₃(001) on F-43m CdS(110)", "family": "metals on semiconductors and insulators", "design": {"substrate": "CdS F-43m", "film": "CoGa3", "fit": 1}, "method": "One abrupt interface between two stoichiometric slabs in vacuum, at 0 K, with the film strained to the substrate. Indices are on the axes of each space group's standard setting. Each crystal was relaxed beforehand in r²SCAN+rVV10 in VASP. The learned potential PET-MAD ranked its faces and endings, and with D3 chose the arrangement, and but for magnetic metals and some other magnets set the film's thinning and inner displacements and each slab's far face, which DFT holds as they are. r²SCAN+rVV10 in our DFT code (PAW, 480 eV, dipole correction) relaxed up to 6 Å on each side of the interface, and the same atoms of each slab alone, for up to three pairs of endings. The values are those of the pair with the highest work of separation less the cost of its two cuts, which is the potential's less what the bare slabs gain in DFT. Band edges are those of the unstrained bulk crystals in HSE06, plus any spin–orbit shift from r²SCAN in VASP, lined up by the atoms' potentials in each slab's middle, and followed to the interface along any field there.", "check_against_measurements": {"summary": "The barriers were compared with published measurements on 249 pairs, whatever face was measured and with a pair's two barriers related by its measured gap, and were 0.45 eV off for electrons and 0.53 for holes (root mean square), with the largest misses on wide gaps. Their differences between two substrates under one metal beat predicting none, though for electrons only narrowly without the gaps of over 5 eV, but those between two metals on one substrate didn't: they were 0.44 eV off against 0.38, though 70% of those measured at 0.2 eV or more had the right sign. The works were compared with those of 62 pairs, mostly from liquid drops on ceramics or glass and then raised by 28% (the median by which the solid metals' calculated surface energies exceed their liquids' measured surface tensions), and were 0.76 J/m² too high on average, most of all on nitrides, SiC and diamond, and their differences were worse than predicting none (1.04 against 0.54 J/m²). The dipole is unchecked. Where two metals' barriers were calculated to differ by 0.65 eV or more, the measured difference was typically a third of that, so a ranking of metals is the calculation's, and may not hold in real contacts. The 25 electron barriers that were calculated at 0.6 eV or less, with 1.5 eV or more for holes, were 0.5 eV too low on average. About a fifth of the library was added after this comparison: most of its magnets, ordered alloys and semimetals, every crystal of over 24 atoms, and those with Pr, Nd or a noble gas. Eleven electron barriers with those metals, seven of them Cr's, were then 0.77 eV off, or 0.43 without Cr on BN, which was 2.2 eV too low. Three more were stopped unfinished.", "properties": {"electron barrier": {"bar": "missed, with an error in a change of substrate of 0.63 eV, against a bar of 0.40 and 1.31 for predicting no change", "least_change_taken_as_resolved": "0.65 eV"}, "hole barrier": {"bar": "missed, with an error in a change of substrate of 0.80 eV, against a bar of 0.40 and 1.71 for predicting no change", "least_change_taken_as_resolved": "0.8 eV"}}, "failed": {"a barrier's change between two metals on one substrate": "an error of 0.44 eV, against a bar of 0.40 and 0.38 for predicting no change", "work of separation": "an error in a change of 1.04 J/m², against a bar of 0.45 and 0.54 for predicting no change"}}, "known_limit": "Against measurements of liquid metals on crystals with a gap, this method's works of separation did worse than predicting no change. They are those of ideal, clean faces, and can be many times the measured ones, above all on diamond, SiC and nitrides. Our DFT code often warns that a k-mesh, which is shifted off Γ, lacks the crystal's symmetry. For 107 bulk crystals with that warning, the HSE06 gaps were within 0.1 eV of VASP's. Its effect on the slabs is untested.", "warnings": ["Nothing tests how far the two crystals would react in time, or whether this interface could be grown. Other faces, endings or oxygen contents can give very different values."], "caution": "Some of these results are doubtful; see the notes after them.", "substrate": {"formula": "CdS", "space_group": "F-43m", "lattice_lengths_A": [5.862, 5.862, 5.862], "face": "(110)", "cells_in_the_ending": 1, "outer_planes_before_relaxing": "CdS, CdS at 2.1 Å", "on_the_relaxed_bare_face": "each element's outermost atom lies at a depth of 0.0 Å for S and 0.7 Å for Cd", "hse06_gap_eV": 2.11, "r2scan_rvv10_gap_without_spin_orbit_coupling_eV": 1.5, "spin_orbit_coupling_included": true, "bare_ionisation_energy_eV": 6.69, "bare_electron_affinity_eV": 4.58}, "film": {"formula": "CoGa3", "space_group": "P4_2/mnm", "lattice_lengths_A": [6.161, 6.161, 6.355], "face": "(001)", "cells_in_the_ending": 1, "outer_planes_before_relaxing": "Co₂Ga₂, Ga₄ at 1.6 Å", "on_the_relaxed_bare_face": "each element's outermost atom lies at a depth of 0.0 Å for Ga and 0.5 Å for Co", "note": "The lattice lengths are the unstrained crystal's, and the bare levels the strained film's.", "bare_work_function_eV": 4.74}, "fit": "2 cells of CoGa₃(001) on 3 of CdS(110), with [100] along [001], in 72.9 Å² and 130 atoms; the film is strained by +0.9% and −4.9% in the plane and +2.8% along its normal", "values": {"electron_barrier_eV": -0.05, "hole_barrier_eV": 2.16, "work_of_separation_J_per_m2": 1.21, "shortest_distance_across_A": 2.22, "interface_dipole_eV": 0.21}, "standard_errors": {"electron_barrier_eV": 0.2, "hole_barrier_eV": 0.2, "interface_dipole_eV": 0.2}, "definitions": {"electron_barrier_eV": "The substrate's conduction edge less the Fermi level.", "hole_barrier_eV": "The Fermi level less the substrate's valence edge.", "work_of_separation_J_per_m2": "The energy to part the interface into two relaxed slabs, with the film still strained.", "shortest_distance_across_A": "The shortest distance between an atom of the substrate and one of the film.", "interface_dipole_eV": "How far joining raises the film's levels against the substrate's, from where a common vacuum level puts them.", "standard_errors": "Rough allowances for tied endings, a field in a slab, charge in r²SCAN's bands or a semimetal's gap on the k-mesh. They aren't statistical, and leave out the method's own error."}, "search": ["the learned potential PET-MAD, with D3's dispersion, relaxed 32 placings of 3 pairs of endings, and has a work of separation of 1.28 J/m² for this one", "CdS ends, before relaxing and in one cell of its face, in CdS, CdS at 2.1 Å", "CoGa₃ ends, before relaxing and in one cell of its face, in Co₂Ga₂, Ga₄ at 1.6 Å"], "other_endings": ["in the same DFT with CoGa₃ ending in Ga₂, Co₂Ga₂ at 1.6 Å (the cut goes through a plane of Ga₄, and leaves it partly filled, with Ga₂), which ranks 0.11 J/m² behind: electron barrier 0.41 eV, hole barrier 1.70 eV, dipole −0.87 eV and work of separation 1.03 J/m², with a bare work function of 4.12 eV for CoGa₃ and Ga–S nearest across (its joined cell's furthest atom, of Cd, moved 1.18 Å)", "in the same DFT with CoGa₃ ending in Ga₄, Co₂Ga₂ at 1.6 Å, which ranks 0.23 J/m² behind: electron barrier 0.17 eV, hole barrier 1.94 eV, dipole −0.57 eV and work of separation 0.95 J/m², with a bare work function of 4.19 eV for CoGa₃ and Ga–S nearest across (its joined cell's furthest atom, of Ga, moved 0.67 Å; less sure, for charge in r²SCAN's own bands)"], "bonding": "shortest distance across 2.22 Å (Co–S, the film's atom first); contacts within 1.17 times their covalent radii and 0.7 Å of both atoms' shortest: Co–S 5.5 per nm² at 2.22–2.45 Å, Ga–S 2.7 per nm² at 2.37–2.54 Å, Co–Cd 4.1 per nm² at 2.59–2.84 Å, Ga–Cd 5.5 per nm² at 2.60–2.93 Å", "structure": {"cell_A": [[0.0, 5.862, 0.0], [-12.435, 0.0, 0.0], [0.0, 0.0, 48.0]], "symbols": "Cd S Cd S Cd S Cd S Cd S Cd S Cd S Cd S Cd S Cd S Cd S Cd S Cd S Cd S Cd S Cd S Cd S Cd S Cd S Cd S Cd S Cd S Cd S Cd S Cd S Cd S Cd S Cd S Cd S Cd S Cd S Cd S Cd S Ga Ga Ga Ga Co Co Ga Ga Ga Ga Ga Ga Co Co Ga Ga Ga Ga Ga Ga Co Co Ga Ga Ga Ga Ga Ga Co Co Ga Ga Ga Ga Ga Ga Co Co Ga Ga Ga Ga Ga Ga Co Co Ga Ga Ga Ga Ga Ga Co Co Ga Ga Ga Ga Ga Ga Co Co Ga Ga", "substrate_atoms": 66, "positions_from_the_learned_potential_A": [[-8.28, 0.44, 7.63], [-6.21, 1.59, 6.98], [-6.21, 2.96, 9.07], [-8.28, 4.42, 9.24], [-8.29, 0.05, 11.31], [-6.21, 1.51, 11.22], [-6.22, 2.93, 13.32], [-8.29, 4.4, 13.32], [-8.29, 0.0, 15.39], [-6.22, 1.47, 15.39], [-6.22, 2.93, 17.46], [-8.29, 4.4, 17.46], [-8.29, 0.0, 19.54], [-6.22, 1.47, 19.54], [-6.22, 2.93, 21.61], [-8.29, 4.4, 21.61], [-8.23, 5.85, 23.68], [-6.24, 1.53, 23.76], [-6.25, 2.93, 25.89], [-8.26, 4.56, 25.93], [-8.54, 0.13, 28.02], [-5.63, 1.68, 28.03], [-4.14, 0.44, 7.63], [-2.06, 1.59, 6.98], [-2.07, 2.96, 9.07], [-4.14, 4.42, 9.24], [-4.14, 0.05, 11.31], [-2.07, 1.51, 11.22], [-2.07, 2.93, 13.32], [-4.15, 4.4, 13.32], [-4.15, 0.0, 15.39], [-2.07, 1.47, 15.39], [-2.07, 2.93, 17.46], [-4.15, 4.4, 17.46], [-4.15, 0.0, 19.54], [-2.07, 1.47, 19.54], [-2.07, 2.93, 21.61], [-4.15, 4.4, 21.61], [-4.2, 0.02, 23.65], [-2.1, 1.44, 23.65], [-2.18, 2.84, 25.73], [-4.16, 4.36, 25.68], [-4.02, 5.12, 28.1], [-2.13, 1.11, 27.68], [-12.43, 0.44, 7.63], [-10.36, 1.59, 6.98], [-10.36, 2.96, 9.07], [-12.43, 4.42, 9.24], [-12.43, 0.05, 11.31], [-10.36, 1.51, 11.22], [-10.36, 2.93, 13.32], [0.0, 4.4, 13.32], [0.0, 0.0, 15.39], [-10.36, 1.47, 15.39], [-10.36, 2.93, 17.46], [0.0, 4.4, 17.46], [0.0, 0.0, 19.54], [-10.36, 1.47, 19.54], [-10.36, 2.93, 21.61], [0.0, 4.4, 21.61], [-0.01, 0.07, 23.57], [-10.32, 1.45, 23.68], [-10.27, 3.1, 25.57], [-0.06, 4.29, 25.52], [-12.25, 0.08, 27.27], [-10.62, 1.88, 27.79], [-0.93, 2.65, 40.93], [-4.93, 1.67, 40.96], [-2.04, 0.29, 41.02], [-3.84, 4.04, 41.02], [-3.95, 0.1, 39.49], [-1.94, 4.22, 39.49], [-2.94, 2.16, 39.27], [-6.05, 5.09, 39.83], [-3.98, 4.22, 37.92], [-1.9, 0.1, 37.92], [-5.13, 1.22, 37.79], [-0.76, 3.11, 37.79], [-0.81, 1.27, 36.21], [-5.07, 3.06, 36.21], [-2.94, 2.17, 36.21], [-6.05, 5.09, 36.21], [-0.8, 3.06, 34.64], [-5.08, 1.27, 34.64], [-1.97, 0.12, 34.52], [-3.91, 4.18, 34.52], [-3.91, 0.12, 32.97], [-1.96, 4.18, 32.94], [-2.93, 2.15, 32.94], [-6.07, 5.15, 32.95], [-3.96, 4.19, 31.4], [-2.0, 0.1, 31.33], [-4.97, 1.21, 31.17], [-0.83, 2.99, 31.2], [-0.82, 1.19, 29.69], [-5.05, 3.07, 29.68], [-2.86, 2.44, 29.5], [-6.36, 4.96, 29.58], [-7.15, 2.65, 40.93], [-11.14, 1.67, 40.96], [-8.25, 0.29, 41.02], [-10.06, 4.04, 41.02], [-10.16, 0.1, 39.49], [-8.15, 4.22, 39.49], [-9.16, 2.16, 39.27], [-12.27, 5.09, 39.83], [-10.19, 4.22, 37.92], [-8.12, 0.1, 37.92], [-11.34, 1.22, 37.79], [-6.98, 3.11, 37.79], [-7.03, 1.27, 36.21], [-11.29, 3.06, 36.21], [-9.16, 2.17, 36.21], [-12.27, 5.09, 36.21], [-7.02, 3.07, 34.64], [-11.31, 1.26, 34.64], [-8.2, 0.15, 34.52], [-10.13, 4.2, 34.53], [-10.14, 0.12, 32.95], [-8.18, 4.21, 32.96], [-9.22, 2.19, 32.94], [-12.27, 5.08, 32.93], [-10.12, 4.19, 31.34], [-8.21, 0.21, 31.4], [-11.26, 1.2, 31.17], [-6.94, 3.03, 31.36], [-6.98, 1.3, 29.75], [-11.2, 2.95, 29.68], [-8.89, 2.62, 29.54], [-12.32, 4.93, 29.73]], "relaxed_positions_A": [[-8.28, 0.44, 7.63], [-6.21, 1.59, 6.98], [-6.21, 2.96, 9.07], [-8.28, 4.42, 9.24], [-8.29, 0.05, 11.31], [-6.21, 1.51, 11.22], [-6.22, 2.93, 13.32], [-8.29, 4.4, 13.32], [-8.29, 0.0, 15.39], [-6.22, 1.47, 15.39], [-6.22, 2.93, 17.46], [-8.29, 4.4, 17.46], [-8.29, 0.0, 19.54], [-6.22, 1.47, 19.54], [-6.22, 2.93, 21.61], [-8.29, 4.4, 21.61], [-8.22, 5.84, 23.7], [-6.23, 1.53, 23.74], [-6.24, 2.9, 25.92], [-8.23, 4.56, 25.93], [-8.51, 0.12, 28.05], [-5.65, 1.68, 28.05], [-4.14, 0.44, 7.63], [-2.06, 1.59, 6.98], [-2.07, 2.96, 9.07], [-4.14, 4.42, 9.24], [-4.14, 0.05, 11.31], [-2.07, 1.51, 11.22], [-2.07, 2.93, 13.32], [-4.15, 4.4, 13.32], [-4.15, 0.0, 15.39], [-2.07, 1.47, 15.39], [-2.07, 2.93, 17.46], [-4.15, 4.4, 17.46], [-4.15, 0.0, 19.54], [-2.07, 1.47, 19.54], [-2.07, 2.93, 21.61], [-4.15, 4.4, 21.61], [-4.19, 0.02, 23.68], [-2.1, 1.45, 23.63], [-2.12, 2.84, 25.75], [-4.14, 4.33, 25.65], [-4.0, 5.08, 28.09], [-2.11, 1.11, 27.65], [-12.43, 0.44, 7.63], [-10.36, 1.59, 6.98], [-10.36, 2.96, 9.07], [-12.43, 4.42, 9.24], [-12.43, 0.05, 11.31], [-10.36, 1.51, 11.22], [-10.36, 2.93, 13.32], [0.0, 4.4, 13.32], [0.0, 0.0, 15.39], [-10.36, 1.47, 15.39], [-10.36, 2.93, 17.46], [0.0, 4.4, 17.46], [0.0, 0.0, 19.54], [-10.36, 1.47, 19.54], [-10.36, 2.93, 21.61], [0.0, 4.4, 21.61], [-0.0, 0.09, 23.58], [-10.31, 1.45, 23.68], [-10.25, 3.1, 25.59], [-0.04, 4.31, 25.51], [-12.22, 0.01, 27.37], [-10.61, 1.88, 27.77], [-0.94, 2.64, 40.96], [-4.93, 1.66, 40.99], [-2.04, 0.28, 41.05], [-3.85, 4.02, 41.05], [-3.95, 0.09, 39.52], [-1.94, 4.21, 39.52], [-2.95, 2.15, 39.3], [-6.06, 5.08, 39.86], [-3.98, 4.21, 37.95], [-1.91, 0.09, 37.96], [-5.13, 1.21, 37.82], [-0.77, 3.1, 37.82], [-0.82, 1.26, 36.24], [-5.08, 3.04, 36.24], [-2.95, 2.16, 36.24], [-6.06, 5.08, 36.24], [-0.81, 3.06, 34.67], [-5.09, 1.27, 34.65], [-1.95, 0.12, 34.53], [-3.92, 4.16, 34.54], [-3.92, 0.1, 32.98], [-1.96, 4.17, 32.96], [-2.91, 2.13, 32.98], [-6.08, 5.16, 33.0], [-3.97, 4.14, 31.47], [-2.04, 0.09, 31.34], [-4.99, 1.21, 31.19], [-0.89, 3.0, 31.19], [-0.82, 1.19, 29.73], [-5.03, 3.09, 29.7], [-2.9, 2.29, 29.55], [-6.26, 5.04, 29.65], [-7.16, 2.64, 40.96], [-11.15, 1.66, 40.99], [-8.26, 0.28, 41.05], [-10.07, 4.02, 41.05], [-10.17, 0.09, 39.52], [-8.16, 4.21, 39.52], [-9.16, 2.15, 39.3], [-12.28, 5.08, 39.86], [-10.2, 4.21, 37.95], [-8.13, 0.09, 37.96], [-11.35, 1.21, 37.82], [-6.98, 3.1, 37.82], [-7.04, 1.26, 36.24], [-11.3, 3.04, 36.24], [-9.17, 2.16, 36.24], [-12.28, 5.08, 36.24], [-7.03, 3.05, 34.65], [-11.3, 1.24, 34.66], [-8.22, 0.17, 34.53], [-10.16, 4.18, 34.53], [-10.16, 0.12, 32.94], [-8.19, 4.21, 32.98], [-9.26, 2.2, 32.91], [-12.27, 5.06, 32.92], [-10.1, 4.21, 31.3], [-8.2, 0.21, 31.42], [-11.26, 1.18, 31.17], [-6.97, 3.06, 31.35], [-7.01, 1.33, 29.77], [-11.23, 2.94, 29.68], [-8.95, 2.58, 29.56], [-12.36, 4.92, 29.78]], "largest_force_eV_per_A": 0.015}, "notes_on_the_results": {"warnings": ["The Fermi level has reached r²SCAN's own conduction band, whose carriers hold it back, so the barriers are less sure. The edges are read just behind the relaxed atoms.", "A negative barrier's size isn't reliable, since the edges were corrected after the charge had settled, and the k-mesh misses the band's extremum. It means that there is little or no barrier, and that the other is about the gap."]}, "run_times": ["structure search with the learned potential PET-MAD and D3 (130 atoms): 282 s on 16 vCPUs (AMD EPYC).", "r²SCAN+rVV10 potentials and edges of a bulk crystal in our DFT code (2 atoms): 13 s on 16 vCPUs (Intel Xeon).", "HSE06 band edges of a bulk crystal in our DFT code (2 atoms): 7 s on 16 vCPUs (Intel Xeon).", "r²SCAN+rVV10 relaxation of a slab in our DFT code, 7 runs (64 to 130 atoms): 43 to 980 s each on 16 vCPUs (AMD EPYC, Intel Xeon).", "r²SCAN+rVV10 single point of a slab in our DFT code, 3 runs (130 atoms): 299 to 391 s each on 60 vCPUs (Intel Xeon).", "r²SCAN+rVV10 single point of a slab in our DFT code, 4 runs (64 to 66 atoms): 83 to 175 s each on 16 vCPUs (AMD EPYC, Intel Xeon)."]}